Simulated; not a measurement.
{"formula": "La4In3Sn", "space_group": "Pmm2", "property": "plasma frequency and Fermi velocity", "method": {"name": "r²SCAN", "program": "The DFT code and BoltzTraP2 26.3.1", "known_error": "In our tests on 28 metals, its plasma frequencies missed the measured ones by 13% in the median and were mostly too high, most of all in the magnets Fe and FeSn, at 1.7 and 2.6 times the measured."}, "notes": ["BoltzTraP2 interpolated the bands from 946 irreducible k-points. The sums over the Fermi surface are at 300 K, without spin–orbit coupling. The plasma frequency is Drude's, unscreened. All electrons are taken to have one mean free path λ, which isn't calculated. Correlations that make electrons heavier are left out.", "These are the figures of the magnetic order that is given, and can change much with that order."], "caution": "The crystal's structure or ground state is in some doubt; see the notes after the results.", "values": {"plasma_frequency_eV": 2.25, "rms_fermi_velocity_1e5_m_per_s": 3.29, "resistivity_times_mean_free_path_1e-16_ohm_m2": 33.9, "lowest_plasma_frequency_eV": 1.53, "highest_plasma_frequency_eV": 3.08, "resistivity_times_mean_free_path_along_best_axis_1e-16_ohm_m2": 18.4, "resistivity_times_mean_free_path_along_worst_axis_1e-16_ohm_m2": 69.0, "spin_polarisation_of_current_percent": 40}, "structure": {"cell": {"a": 4.537, "b": 4.817, "c": 12.086}, "sites": [["La", "1a", 0, 0, 0], ["La", "1b", 0, 0.5, 0.4996], ["La", "1c", 0.5, 0, 0.2769], ["La", "1d", 0.5, 0.5, 0.7773], ["In", "1a", 0, 0, 0.7168], ["In", "1b", 0, 0.5, 0.2169], ["In", "1c", 0.5, 0, 0.5613], ["Sn", "1d", 0.5, 0.5, 0.0598]], "relaxed_in": "r²SCAN", "starting_structure": "a guess, made by putting other elements into another crystal's structure, and relaxing or resizing it with learned potentials"}, "ground_state": {"method": "r²SCAN", "program": "dft", "energy_above_hull_meV_per_atom": 16, "magnetic_order": "ferromagnetic", "kind_of_order_is_decided_in_this_method": false}, "notes_on_the_results": {"notes": ["The plasma frequency is 3.08 eV along a, 1.82 along b and 1.53 along c, with a root mean square of 2.25.", "The resistivity times λ is 18.4 × 10⁻¹⁶ Ω m² along a, 50.7 along b and 69.0 along c, with a harmonic mean of 33.9.", "The mean plasma frequency is 1.88 eV for the majority spin and 1.23 eV for the minority spin, which add in squares. In these sums the two spins have 0.41 and 0.18 states per eV and atom, with root-mean-square velocities of 3.30 and 3.26 × 10⁵ m/s. With one relaxation time, the current's spin polarisation is 40%, in favour of the majority spin.", "The remaining notes are on the crystal's structure and ground state.", "The magnetic order is undecided, since the lowest states are too close to rank with confidence. DFT often gives a metal weak moments that the real one lacks, so this one's may not be real."]}, "run_times": {"this_property": ["r²SCAN single point with band energies, 7 runs (8 atoms, 320 k-points, spin-polarised): from 36 s (bands at 64 k-points) to 1.9 min (bands at 946 k-points) on 16 vCPUs (AMD EPYC), summing to 7.8 min.", "BoltzTraP2, band interpolation and Boltzmann transport, 4 runs (8 atoms, 15 bands): from 5 s (64 irreducible k-points) to 9 s (946 irreducible k-points) on 4 vCPUs (AMD EPYC), summing to 24 s.", "Together these used 2.1 vCPU-hours."]}}